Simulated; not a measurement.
{"series": "The wires of Ag (fcc) along [100]", "what_changes": "the diameter, and with it the cross-section's shape and any surplus element", "about": "These values are gathered from the members' own records, and the series may have further members that aren't given here. A pair of members is compared in the methods that have both. The methods disagree on it if two put it in opposite orders, each by more than any stated margin, and it's otherwise too close to tell if one is within that margin. Signs are counted likewise. A percentage is null where the mean size is within the margin. Agreement between methods doesn't show that they're right.", "quantities": [{"quantity": "the ballistic conductance per area along [100], in 1/(fΩ m²)", "methods_and_checks": [{"for": ["0.46 nm, of Ag4", "0.57 nm, of Ag6", "0.87 nm, of Ag14", "1.06 nm, of Ag21", "1.31 nm, of Ag32"], "about": "Plane-wave DFT in VASP, for perfect, free-standing cuts through the crystal, relaxed in r²SCAN in their shortest repeat, and scaled to each other method's lattice. PBEsol+SOC has spin–orbit coupling. Sizes are nominal. The ballistic conductance counts the open channels at 300 K, and isn't a resistivity. It hasn't been checked against measurements."}, {"for": ["1.55 nm, of Ag45"], "about": "Plane-wave DFT in VASP, for perfect, free-standing cuts through the crystal, relaxed in r²SCAN in their shortest repeat, and scaled to each other method's lattice. Sizes are nominal. The ballistic conductance counts the open channels at 300 K, and isn't a resistivity. It hasn't been checked against measurements."}], "members": [{"member": "0.46 nm, of Ag4", "r²SCAN": 1.38, "PBEsol": 1.42, "RPBE": 1.31, "PBEsol+SOC": 1.42}, {"member": "0.57 nm, of Ag6", "note": "In r²SCAN, PBEsol, RPBE and PBEsol+SOC the conductance changes by over half within 0.1 eV of the chemical potential, so a small error in the levels would move it much. In r²SCAN, PBEsol and RPBE the chemical potential is over 0.05 eV from the self-consistent run's Fermi level, so that run's k-points or smearing may be too coarse, and the work function may be as far off.", "r²SCAN": 0.717, "PBEsol": 0.717, "RPBE": 0.656, "PBEsol+SOC": 0.713}, {"member": "0.87 nm, of Ag14", "r²SCAN": 0.913, "PBEsol": 0.913, "RPBE": 0.864, "PBEsol+SOC": 0.913}, {"member": "1.06 nm, of Ag21", "r²SCAN": 0.866, "PBEsol": 0.889, "RPBE": 0.813, "PBEsol+SOC": 0.847}, {"member": "1.31 nm, of Ag32", "r²SCAN": 0.786, "PBEsol": 0.806, "RPBE": 0.712, "PBEsol+SOC": 0.808}, {"member": "1.55 nm, of Ag45", "r²SCAN": 0.754, "PBEsol": 0.764, "RPBE": 0.718}], "agreement": {"margin": 0.03, "all methods": {"on_each_member's_sign": {"agree": 6, "disagree": 0}, "on_each_pair's_order": {"agree": 13, "disagree": 0, "too_close_to_tell": 2}}, "PBEsol against r²SCAN": {"on_each_member's_sign": {"agree": 6, "disagree": 0}, "on_each_pair's_order": {"agree": 14, "disagree": 0, "too_close_to_tell": 1}, "mean_difference": 0.0155, "mean_absolute_difference_as_percent_of_the_mean_size": 1.7, "mean_absolute_difference_in_changes_between_members_as_percent_of_their_mean_size": 7.2}, "RPBE against r²SCAN": {"on_each_member's_sign": {"agree": 6, "disagree": 0}, "on_each_pair's_order": {"agree": 14, "disagree": 0, "too_close_to_tell": 1}, "mean_difference": -0.0572, "mean_absolute_difference_as_percent_of_the_mean_size": 6.3, "mean_absolute_difference_in_changes_between_members_as_percent_of_their_mean_size": 6.7}, "PBEsol+SOC against r²SCAN": {"on_each_member's_sign": {"agree": 5, "disagree": 0}, "on_each_pair's_order": {"agree": 10, "disagree": 0}, "mean_difference": 0.0078, "mean_absolute_difference_as_percent_of_the_mean_size": 1.8, "mean_absolute_difference_in_changes_between_members_as_percent_of_their_mean_size": 9.9}}}, {"quantity": "the excess energy over the bulk and any surplus element, for the nominal surface, in J/m²", "methods_and_checks": [{"for": ["0.46 nm, of Ag4", "0.57 nm, of Ag6", "0.87 nm, of Ag14", "1.06 nm, of Ag21", "1.31 nm, of Ag32"], "about": "Plane-wave DFT in VASP, for perfect, free-standing cuts through the crystal, relaxed in r²SCAN in their shortest repeat, and scaled to each other method's lattice. PBEsol+SOC has spin–orbit coupling. Sizes are nominal. The ballistic conductance counts the open channels at 300 K, and isn't a resistivity. It hasn't been checked against measurements."}, {"for": ["1.55 nm, of Ag45"], "about": "Plane-wave DFT in VASP, for perfect, free-standing cuts through the crystal, relaxed in r²SCAN in their shortest repeat, and scaled to each other method's lattice. Sizes are nominal. The ballistic conductance counts the open channels at 300 K, and isn't a resistivity. It hasn't been checked against measurements."}], "members": [{"member": "0.46 nm, of Ag4", "r²SCAN": 1.28, "PBEsol": 1.37, "RPBE": 0.8}, {"member": "0.57 nm, of Ag6", "note": "In r²SCAN, PBEsol, RPBE and PBEsol+SOC the conductance changes by over half within 0.1 eV of the chemical potential, so a small error in the levels would move it much. In r²SCAN, PBEsol and RPBE the chemical potential is over 0.05 eV from the self-consistent run's Fermi level, so that run's k-points or smearing may be too coarse, and the work function may be as far off.", "r²SCAN": 1.16, "PBEsol": 1.27, "RPBE": 0.71}, {"member": "0.87 nm, of Ag14", "r²SCAN": 1.16, "PBEsol": 1.27, "RPBE": 0.71}, {"member": "1.06 nm, of Ag21", "r²SCAN": 1.13, "PBEsol": 1.24, "RPBE": 0.69}, {"member": "1.31 nm, of Ag32", "r²SCAN": 1.11, "PBEsol": 1.22, "RPBE": 0.68}, {"member": "1.55 nm, of Ag45", "r²SCAN": 1.1, "PBEsol": 1.21, "RPBE": 0.68}], "agreement": {"margin": 0.03, "all methods": {"on_each_member's_sign": {"agree": 6, "disagree": 0}, "on_each_pair's_order": {"agree": 5, "disagree": 0, "too_close_to_tell": 10}}, "PBEsol against r²SCAN": {"on_each_member's_sign": {"agree": 6, "disagree": 0}, "on_each_pair's_order": {"agree": 9, "disagree": 0, "too_close_to_tell": 6}, "mean_difference": 0.107, "mean_absolute_difference_as_percent_of_the_mean_size": 9.2, "mean_absolute_difference_in_changes_between_members_as_percent_of_their_mean_size": 9.3}, "RPBE against r²SCAN": {"on_each_member's_sign": {"agree": 6, "disagree": 0}, "on_each_pair's_order": {"agree": 5, "disagree": 0, "too_close_to_tell": 10}, "mean_difference": -0.445, "mean_absolute_difference_as_percent_of_the_mean_size": 38.5, "mean_absolute_difference_in_changes_between_members_as_percent_of_their_mean_size": 34.3}}}]}